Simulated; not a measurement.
{"series": "The coherent twin boundary on (1 1 1) in L1₂ Cu3Au, by biaxial strain", "what_changes": "the biaxial strain", "about": "These values are gathered from the members' own records, and the series may have further members that aren't given here. A pair of members is compared in the methods that have both. The methods disagree on it if two put it in opposite orders, each by more than any stated margin, and it's otherwise too close to tell if one is within that margin. Signs are counted likewise. A percentage is null where the mean size is within the margin. Agreement between methods doesn't show that they're right.", "quantities": [{"quantity": "the fault's energy, in mJ/m²", "methods_and_checks": [{"for": ["−2% of biaxial strain", "+2% of biaxial strain"], "about": "r²SCAN relaxed a member in the DFT code, with plane waves and PAW, and any other functional is a single point on that structure, scaled to its own volume but for HSE06 and TASK. The strain lies in the fault's plane, and the crystal is free along the normal. Boundaries of this sort haven't been checked against measurements. The effect of strain or of carriers hasn't been checked against measurements."}, {"for": ["none"], "about": "r²SCAN relaxed a member in the DFT code, with plane waves and PAW, and any other functional is a single point on that structure, scaled to its own volume but for HSE06 and TASK. Boundaries of this sort haven't been checked against measurements."}], "members": [{"member": "−2% of biaxial strain", "r2SCAN": 18.2, "PBEsol": 21.6, "RPBE": 16.3, "LDA": 23.0}, {"member": "none", "r2SCAN": 30.1, "PBEsol": 36.0, "RPBE": 25.9, "LDA": 39.5}, {"member": "+2% of biaxial strain", "r2SCAN": 36.8, "PBEsol": 45.1, "RPBE": 32.8, "LDA": 48.4}], "agreement": {"margin": 2.0, "all methods": {"on_each_member's_sign": {"agree": 3, "disagree": 0}, "on_each_pair's_order": {"agree": 3, "disagree": 0}}, "PBEsol against r2SCAN": {"on_each_member's_sign": {"agree": 3, "disagree": 0}, "on_each_pair's_order": {"agree": 3, "disagree": 0}, "mean_difference": 5.87, "mean_absolute_difference_as_percent_of_the_mean_size": 20.7, "mean_absolute_difference_in_changes_between_members_as_percent_of_their_mean_size": 26.3}, "RPBE against r2SCAN": {"on_each_member's_sign": {"agree": 3, "disagree": 0}, "on_each_pair's_order": {"agree": 3, "disagree": 0}, "mean_difference": -3.37, "mean_absolute_difference_as_percent_of_the_mean_size": 11.9, "mean_absolute_difference_in_changes_between_members_as_percent_of_their_mean_size": 12.4}, "LDA against r2SCAN": {"on_each_member's_sign": {"agree": 3, "disagree": 0}, "on_each_pair's_order": {"agree": 3, "disagree": 0}, "mean_difference": 8.6, "mean_absolute_difference_as_percent_of_the_mean_size": 30.3, "mean_absolute_difference_in_changes_between_members_as_percent_of_their_mean_size": 36.6}}}]}